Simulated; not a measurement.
{"material": "P6₃/mmc Hf(0001) on P4/nmm PbClF(001)", "family": "metals on semiconductors and insulators", "design": {"substrate": "PbClF", "film": "Hf", "fit": 1}, "method": "One abrupt interface between two stoichiometric slabs in vacuum, at 0 K, with the film strained to the substrate. Indices are on the axes of each space group's standard setting. Each crystal was relaxed beforehand in r²SCAN+rVV10 in VASP. The learned potential PET-MAD ranked its faces and endings, and with D3 chose the arrangement, and but for magnetic metals and some other magnets set the film's thinning and inner displacements and each slab's far face, which DFT holds as they are. r²SCAN+rVV10 in our DFT code (PAW, 480 eV, dipole correction) relaxed up to 6 Å on each side of the interface, and the same atoms of each slab alone, for up to three pairs of endings. The values are those of the pair with the highest work of separation less the cost of its two cuts, which is the potential's less what the bare slabs gain in DFT. Band edges are those of the unstrained bulk crystals in HSE06, plus any spin–orbit shift, lined up by the atoms' potentials in each slab's middle, and followed to the interface along any field there. The spin–orbit shifts of PbClF are HSE06's own, on that build. They're how far the whole zone's edges move, against the mean potential, when the coupling is turned on.", "check_against_measurements": {"summary": "The barriers were compared with published measurements on 249 pairs, whatever face was measured and with a pair's two barriers related by its measured gap, and were 0.45 eV off for electrons and 0.53 for holes (root mean square), with the largest misses on wide gaps. Their differences between two substrates under one metal beat predicting none, though for electrons only narrowly without the gaps of over 5 eV, but those between two metals on one substrate didn't: they were 0.44 eV off against 0.38, though 70% of those measured at 0.2 eV or more had the right sign. The works were compared with those of 62 pairs, mostly from liquid drops on ceramics or glass and then raised by 28% (the median by which the solid metals' calculated surface energies exceed their liquids' measured surface tensions), and were 0.76 J/m² too high on average, most of all on nitrides, SiC and diamond, and their differences were worse than predicting none (1.04 against 0.54 J/m²). The dipole is unchecked. Where two metals' barriers were calculated to differ by 0.65 eV or more, the measured difference was typically a third of that, so a ranking of metals is the calculation's, and may not hold in real contacts. The 25 electron barriers that were calculated at 0.6 eV or less, with 1.5 eV or more for holes, were 0.5 eV too low on average. About a fifth of the library was added after this comparison: most of its magnets, ordered alloys and semimetals, every crystal of over 24 atoms, and those with Pr, Nd or a noble gas. Eleven electron barriers with those metals, seven of them Cr's, were then 0.77 eV off, or 0.43 without Cr on BN, which was 2.2 eV too low. Three more were stopped unfinished.", "properties": {"electron barrier": {"bar": "missed, with an error in a change of substrate of 0.63 eV, against a bar of 0.40 and 1.31 for predicting no change", "least_change_taken_as_resolved": "0.65 eV"}, "hole barrier": {"bar": "missed, with an error in a change of substrate of 0.80 eV, against a bar of 0.40 and 1.71 for predicting no change", "least_change_taken_as_resolved": "0.8 eV"}}, "failed": {"a barrier's change between two metals on one substrate": "an error of 0.44 eV, against a bar of 0.40 and 0.38 for predicting no change", "work of separation": "an error in a change of 1.04 J/m², against a bar of 0.45 and 0.54 for predicting no change"}}, "known_limit": "Against measurements of liquid metals on crystals with a gap, this method's works of separation did worse than predicting no change. They are those of ideal, clean faces, and can be many times the measured ones, above all on diamond, SiC and nitrides.", "warnings": ["Nothing tests how far the two crystals would react in time, or whether this interface could be grown. Other faces, endings or oxygen contents can give very different values."], "caution": "Some of these results are doubtful; see the notes after them.", "substrate": {"formula": "PbClF", "space_group": "P4/nmm", "lattice_lengths_A": [4.088, 4.088, 7.194], "face": "(001)", "cells_in_the_ending": 1, "outer_planes_before_relaxing": "Cl, Pb at 1.0 Å, F₂ at 2.5 Å", "on_the_relaxed_bare_face": "each element's outermost atom lies at a depth of 0.0 Å for Cl, 1.1 Å for Pb and 2.6 Å for F", "hse06_gap_eV": 4.19, "r2scan_rvv10_gap_without_spin_orbit_coupling_eV": 3.88, "spin_orbit_coupling_included": true, "bare_ionisation_energy_eV": 8.15, "bare_electron_affinity_eV": 3.96}, "film": {"formula": "Hf", "space_group": "P6_3/mmc", "lattice_lengths_A": [3.183, 3.183, 5.022], "face": "(0001)", "cells_in_the_ending": 1, "outer_planes_before_relaxing": "Hf, Hf at 2.5 Å", "note": "The lattice lengths are the unstrained crystal's, and the bare levels the strained film's.", "bare_work_function_eV": 4.49}, "fit": "9 cells of Hf(0001) on 5 of PbClF(001), with [1-100] along [110], in 83.5 Å² and 135 atoms; the film is strained by +4.9% and +0.9% in the plane and −1.2% along its normal", "values": {"electron_barrier_eV": 1.01, "hole_barrier_eV": 3.18, "work_of_separation_J_per_m2": 1.76, "shortest_distance_across_A": 2.59, "interface_dipole_eV": -0.47}, "standard_errors": {}, "definitions": {"electron_barrier_eV": "The substrate's conduction edge less the Fermi level.", "hole_barrier_eV": "The Fermi level less the substrate's valence edge.", "work_of_separation_J_per_m2": "The energy to part the interface into two relaxed slabs, with the film still strained.", "shortest_distance_across_A": "The shortest distance between an atom of the substrate and one of the film.", "interface_dipole_eV": "How far joining raises the film's levels against the substrate's, from where a common vacuum level puts them."}, "search": ["the learned potential PET-MAD, with D3's dispersion, relaxed 32 placings, and has a work of separation of 1.74 J/m² for this one", "PbClF ends, before relaxing and in one cell of its face, in Cl, Pb at 1.0 Å, F₂ at 2.5 Å", "Hf ends, before relaxing and in one cell of its face, in Hf, Hf at 2.5 Å"], "other_endings": [], "bonding": "shortest distance across 2.59 Å (Hf–Cl, the film's atom first); contacts within 1.17 times their covalent radii and 0.7 Å of both atoms' shortest: Hf–Cl 18.0 per nm² at 2.59–2.68 Å, Hf–Pb 4.8 per nm² at 2.92–3.30 Å", "structure": {"cell_A": [[4.088, 4.088, 0.0], [-12.263, 8.175, 0.0], [0.0, 0.0, 46.08]], "symbols": "Cl Pb F F Pb Cl Cl Pb F F Pb Cl Cl Pb F F Pb Cl Cl Pb F F Pb Cl Cl Pb F F Pb Cl Cl Pb F F Pb Cl Cl Pb F F Pb Cl Cl Pb F F Pb Cl Cl Pb F F Pb Cl Cl Pb F F Pb Cl Cl Pb F F Pb Cl Cl Pb F F Pb Cl Cl Pb F F Pb Cl Cl Pb F F Pb Cl Cl Pb F F Pb Cl Hf Hf Hf Hf Hf Hf Hf Hf Hf Hf Hf Hf Hf Hf Hf Hf Hf Hf Hf Hf Hf Hf Hf Hf Hf Hf Hf Hf Hf Hf Hf Hf Hf Hf Hf Hf Hf Hf Hf Hf Hf Hf Hf Hf Hf", "substrate_atoms": 90, "positions_from_the_learned_potential_A": [[-6.13, 8.18, 6.69], [-8.18, 10.21, 7.78], [-8.17, 8.18, 9.27], [-6.13, 10.22, 9.27], [-6.13, 8.18, 10.75], [-8.18, 10.22, 11.82], [-6.13, 8.18, 13.96], [-8.18, 10.22, 15.01], [-8.18, 8.18, 16.49], [-6.13, 10.22, 16.49], [-6.13, 8.18, 17.97], [-8.18, 10.22, 19.01], [-6.13, 8.18, 21.16], [-8.09, 10.13, 22.13], [-8.27, 8.2, 23.67], [-6.15, 10.31, 23.69], [-7.94, 6.44, 26.97], [-8.05, 11.07, 27.69], [-2.04, 4.09, 6.69], [-4.09, 6.12, 7.78], [-4.09, 4.09, 9.27], [-2.04, 6.14, 9.27], [-2.04, 4.09, 10.75], [-4.09, 6.13, 11.82], [-2.04, 4.09, 13.96], [-4.09, 6.13, 15.01], [-4.09, 4.09, 16.49], [-2.04, 6.13, 16.49], [-2.04, 4.09, 17.97], [-4.09, 6.13, 19.01], [-2.04, 4.09, 21.16], [-4.09, 6.14, 22.33], [-4.19, 4.11, 23.73], [-2.05, 6.24, 23.74], [0.32, 6.4, 26.98], [-3.62, 6.44, 27.71], [-6.13, 4.09, 6.69], [-8.18, 6.12, 7.78], [-4.09, 8.18, 9.27], [-6.13, 6.14, 9.27], [-6.13, 4.09, 10.75], [-8.18, 6.13, 11.82], [-2.04, 8.18, 13.96], [-8.18, 6.13, 15.01], [-4.09, 8.18, 16.49], [-6.13, 6.13, 16.49], [-2.04, 8.18, 17.97], [-8.18, 6.13, 19.01], [-2.04, 8.18, 21.16], [-8.12, 6.06, 22.27], [-3.98, 8.17, 23.74], [-6.12, 6.03, 23.72], [-6.13, 4.1, 25.0], [-5.93, 8.64, 27.75], [-10.21, 8.18, 6.69], [-0.01, 2.04, 7.78], [0.0, 0.01, 9.27], [2.05, 2.05, 9.27], [-10.22, 8.18, 10.75], [-0.0, 2.04, 11.82], [-10.22, 8.18, 13.96], [-0.0, 2.04, 15.01], [0.0, 0.0, 16.49], [2.04, 2.04, 16.49], [-10.22, 8.18, 17.97], [-0.0, 2.04, 19.01], [-10.22, 8.18, 21.16], [-0.09, 2.13, 22.13], [-0.01, 0.01, 23.84], [-10.21, 10.22, 23.84], [-10.12, 8.09, 24.93], [1.01, 2.02, 27.69], [2.05, 4.09, 6.69], [-0.01, 6.12, 7.78], [0.0, 4.09, 9.27], [-2.04, 2.05, 9.27], [2.04, 4.09, 10.75], [-0.0, 6.13, 11.82], [2.04, 4.09, 13.96], [-0.0, 6.13, 15.01], [-0.0, 4.09, 16.49], [-2.04, 2.04, 16.49], [2.04, 4.09, 17.97], [-0.0, 6.13, 19.01], [2.04, 4.09, 21.16], [-0.08, 6.19, 22.27], [0.1, 4.07, 23.7], [-2.02, 1.95, 23.67], [1.96, 4.2, 24.93], [-1.41, 4.15, 27.74], [-9.39, 9.75, 39.39], [-7.55, 9.32, 37.02], [-9.41, 9.73, 34.48], [-7.57, 9.37, 31.92], [-9.4, 9.7, 29.5], [0.6, 3.84, 39.39], [2.44, 3.42, 37.02], [0.58, 3.82, 34.48], [2.44, 3.43, 31.89], [0.61, 3.95, 29.49], [-0.31, 0.66, 39.39], [-10.73, 8.41, 37.02], [-0.33, 0.64, 34.48], [-10.72, 8.41, 31.9], [-0.34, 0.66, 29.5], [-1.67, 6.11, 39.39], [0.17, 5.69, 37.02], [-1.69, 6.1, 34.48], [0.11, 5.63, 32.01], [-1.64, 6.19, 29.51], [-2.58, 2.93, 39.39], [-0.74, 2.51, 37.02], [-2.6, 2.92, 34.48], [-0.68, 2.5, 31.92], [-2.65, 2.84, 29.67], [-3.94, 8.38, 39.39], [-2.1, 7.96, 37.02], [-3.96, 8.37, 34.48], [-2.09, 7.98, 31.97], [-3.87, 8.43, 29.5], [-4.85, 5.21, 39.39], [-3.01, 4.78, 37.02], [-4.87, 5.19, 34.48], [-3.03, 4.82, 31.91], [-4.93, 5.11, 29.47], [-6.21, 10.66, 39.39], [-8.46, 6.14, 37.02], [-6.23, 10.64, 34.48], [-8.52, 6.08, 32.02], [-6.12, 10.66, 29.5], [-7.12, 7.48, 39.39], [-5.28, 7.05, 37.02], [-7.14, 7.46, 34.48], [-5.23, 7.03, 31.91], [-7.22, 7.4, 29.68]], "relaxed_positions_A": [[-6.13, 8.18, 6.69], [-8.18, 10.21, 7.78], [-8.17, 8.18, 9.27], [-6.13, 10.22, 9.27], [-6.13, 8.18, 10.75], [-8.18, 10.22, 11.82], [-6.13, 8.18, 13.96], [-8.18, 10.22, 15.01], [-8.18, 8.18, 16.49], [-6.13, 10.22, 16.49], [-6.13, 8.18, 17.97], [-8.18, 10.22, 19.01], [-6.13, 8.18, 21.16], [-8.09, 10.15, 22.11], [-8.26, 8.21, 23.65], [-6.15, 10.32, 23.68], [-7.96, 6.44, 26.91], [-8.1, 11.08, 27.61], [-2.04, 4.09, 6.69], [-4.09, 6.12, 7.78], [-4.09, 4.09, 9.27], [-2.04, 6.14, 9.27], [-2.04, 4.09, 10.75], [-4.09, 6.13, 11.82], [-2.04, 4.09, 13.96], [-4.09, 6.13, 15.01], [-4.09, 4.09, 16.49], [-2.04, 6.13, 16.49], [-2.04, 4.09, 17.97], [-4.09, 6.13, 19.01], [-2.04, 4.09, 21.16], [-4.07, 6.14, 22.31], [-4.18, 4.11, 23.71], [-2.04, 6.24, 23.73], [0.35, 6.32, 26.91], [-3.61, 6.49, 27.63], [-6.13, 4.09, 6.69], [-8.18, 6.12, 7.78], [-4.09, 8.18, 9.27], [-6.13, 6.14, 9.27], [-6.13, 4.09, 10.75], [-8.18, 6.13, 11.82], [-2.04, 8.18, 13.96], [-8.18, 6.13, 15.01], [-4.09, 8.18, 16.49], [-6.13, 6.13, 16.49], [-2.04, 8.18, 17.97], [-8.18, 6.13, 19.01], [-2.04, 8.18, 21.16], [-8.11, 6.07, 22.28], [-3.96, 8.16, 23.74], [-6.1, 6.02, 23.72], [-6.11, 4.09, 24.98], [-5.97, 8.66, 27.67], [-10.21, 8.18, 6.69], [-0.01, 2.04, 7.78], [0.0, 0.01, 9.27], [2.05, 2.05, 9.27], [-10.22, 8.18, 10.75], [0.0, 2.04, 11.82], [-10.22, 8.18, 13.96], [0.0, 2.04, 15.01], [0.0, 0.0, 16.49], [2.04, 2.04, 16.49], [-10.22, 8.18, 17.97], [0.0, 2.04, 19.01], [-10.22, 8.18, 21.16], [-0.06, 2.12, 22.12], [0.01, 0.01, 23.78], [-10.2, 10.22, 23.78], [-10.11, 8.1, 24.91], [0.97, 2.01, 27.61], [2.05, 4.09, 6.69], [-0.01, 6.12, 7.78], [0.0, 4.09, 9.27], [-2.04, 2.05, 9.27], [2.04, 4.09, 10.75], [0.0, 6.13, 11.82], [2.04, 4.09, 13.96], [0.0, 6.13, 15.01], [0.0, 4.09, 16.49], [-2.04, 2.04, 16.49], [2.04, 4.09, 17.97], [0.0, 6.13, 19.01], [2.04, 4.09, 21.16], [-0.05, 6.19, 22.28], [0.12, 4.05, 23.68], [-1.99, 1.94, 23.66], [1.98, 4.18, 24.92], [-1.44, 4.14, 27.67], [-9.46, 9.73, 39.24], [-7.61, 9.3, 36.86], [-9.48, 9.71, 34.33], [-7.62, 9.36, 31.83], [-9.44, 9.7, 29.41], [0.53, 3.82, 39.24], [2.38, 3.4, 36.86], [0.52, 3.81, 34.33], [2.38, 3.41, 31.8], [0.54, 3.91, 29.42], [-0.37, 0.64, 39.24], [-10.79, 8.39, 36.86], [-0.39, 0.63, 34.33], [-10.78, 8.4, 31.8], [-0.4, 0.66, 29.41], [-1.74, 6.09, 39.24], [0.11, 5.67, 36.86], [-1.75, 6.08, 34.33], [0.06, 5.62, 31.89], [-1.7, 6.13, 29.45], [-2.64, 2.92, 39.24], [-0.8, 2.49, 36.86], [-2.66, 2.9, 34.33], [-0.75, 2.49, 31.83], [-2.71, 2.86, 29.57], [-4.01, 8.37, 39.24], [-2.16, 7.94, 36.86], [-4.03, 8.35, 34.33], [-2.13, 7.98, 31.83], [-3.98, 8.41, 29.44], [-4.92, 5.19, 39.24], [-3.07, 4.76, 36.86], [-4.93, 5.17, 34.33], [-3.1, 4.81, 31.83], [-4.96, 5.14, 29.38], [-6.28, 10.64, 39.24], [-8.52, 6.12, 36.86], [-6.3, 10.62, 34.33], [-8.58, 6.07, 31.89], [-6.2, 10.64, 29.42], [-7.19, 7.46, 39.24], [-5.34, 7.03, 36.86], [-7.2, 7.44, 34.33], [-5.29, 7.0, 31.83], [-7.24, 7.39, 29.57]], "largest_force_eV_per_A": 0.048}, "notes_on_the_results": {"warnings": ["The joined cell has rearranged, moving an atom of Pb in PbClF by 3.7 Å, and another search could end elsewhere.", "The crystals have begun to react or mix, and the values include that. These atoms have lost at least half of their shortest bonds to their own crystal, and are bonded to the other: 2 Pb of PbClF (from F to Hf) and 5 Cl of PbClF (from Pb to Hf).", "The comparison with measurements had no search of the whole zone, and took every spin–orbit shift from r²SCAN, so it doesn't test how the edges of PbClF are found here."]}, "run_times": ["structure search with the learned potential PET-MAD and D3 (135 atoms): 217 s on 16 vCPUs (Intel Xeon).", "r²SCAN+rVV10 potentials and edges of a bulk crystal in our DFT code (6 atoms): 6 s on 16 vCPUs (AMD EPYC).", "HSE06 band edges of a bulk crystal in our DFT code (6 atoms): 7 s on 16 vCPUs (AMD EPYC).", "r²SCAN+rVV10 relaxation of a slab in our DFT code, 3 runs (45 to 135 atoms): 270 to 2,117 s each on 16 vCPUs (AMD EPYC, Intel Xeon).", "r²SCAN+rVV10 single point of a slab in our DFT code, 3 runs (45 to 135 atoms): 62 to 359 s each on 16 vCPUs (AMD EPYC, Intel Xeon).", "HSE06 band edges of PbClF, at listed points and over the zone, in our DFT code (6 atoms): 9 s on 16 vCPUs (AMD EPYC).", "HSE06 band edges of PbClF over the zone, without and with spin–orbit coupling, each started from r²SCAN, in our DFT code (6 atoms): 44 s on 16 vCPUs (Intel Xeon)."]}